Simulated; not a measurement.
{"material": "P4mm BaTiO₃(100) on Pbam PbZrO₃(001)", "family": "junctions of semiconductors and insulators", "design": {"substrate": "PbZrO3", "film": "BaTiO3", "fit": 1}, "method": "One abrupt interface between two stoichiometric slabs in vacuum, at 0 K, with the film strained to the substrate. Indices are on the axes of each space group's standard setting. Each crystal was relaxed beforehand in r²SCAN+rVV10 in VASP. The learned potential PET-MAD ranked its faces and endings, and with D3 chose the arrangement, and but for magnetic metals and some other magnets set the film's thinning and inner displacements and each slab's far face, which DFT holds as they are. r²SCAN+rVV10 in our DFT code (PAW, 480 eV, dipole correction) relaxed up to 6 Å on each side of the interface, and the same atoms of each slab alone, for up to three pairs of endings. The values are those of the pair with the highest work of separation less the cost of its two cuts, which is the potential's less what the bare slabs gain in DFT. Band edges are those of the unstrained bulk crystals in HSE06, plus any spin–orbit shift from r²SCAN in VASP, lined up by the atoms' potentials in each slab's middle, and followed to the interface along any field there.", "check_against_measurements": {"summary": "The valence offsets were compared with published measurements on 103 pairs, whatever face was measured, and the conduction offsets on 40, many of them derived from measured gaps. They were 0.91 and 0.93 eV off (root mean square). Half of the valence offsets were within 0.38 eV, but 19 missed by over 1 eV, and the worst by 3.9 eV. Sorted afterwards, those with a face that is said to be made neutral by a partly filled plane, or with a warning of a field, did no better than predicting no change, and those with a gap of over 6 eV were about 1.2 eV off. The work and the dipole are unchecked. About a fifth of the library was added after this comparison: most of its magnets, ordered alloys and semimetals, every crystal of over 24 atoms, and those with Pr, Nd or a noble gas.", "properties": {"valence offset": {"bar": "missed, with a mean error in a change of 0.92 eV, against a bar of 0.35 and 1.76 for predicting no change", "least_change_taken_as_resolved": "0.95 eV"}, "conduction offset": {"bar": "missed, with a mean error in a change of 0.70 eV, against a bar of 0.35 and 1.42 for predicting no change", "least_change_taken_as_resolved": "0.95 eV"}}}, "warnings": ["Only those faces of PbZrO₃ that have small cells were tried, so it may have one of lower energy.", "Nothing tests how far the two crystals would react in time, or whether this interface could be grown. Other faces, endings or oxygen contents can give very different values."], "caution": "Some of these results are doubtful; see the notes after them.", "substrate": {"formula": "PbZrO3", "space_group": "Pbam", "lattice_lengths_A": [5.88, 11.804, 8.193], "face": "(001)", "cells_in_the_ending": 1, "outer_planes_before_relaxing": "O₄, Zr₄O₄ at 0.5 Å, Pb₄O₄ at 2.4 Å", "on_the_relaxed_bare_face": "each element's outermost atom lies at a depth of 0.0 Å for O, 0.4 Å for Zr and 2.2 Å for Pb", "hse06_gap_eV": 3.53, "r2scan_rvv10_gap_without_spin_orbit_coupling_eV": 3.12, "spin_orbit_coupling_included": true, "bare_ionisation_energy_eV": 5.81, "bare_electron_affinity_eV": 2.28}, "film": {"formula": "BaTiO3", "space_group": "P4mm", "lattice_lengths_A": [3.976, 3.976, 4.038], "face": "(100)", "cells_in_the_ending": 1, "outer_planes_before_relaxing": "BaO, TiO₂ at 2.0 Å", "on_the_relaxed_bare_face": "each element's outermost atom lies at a depth of 0.0 Å for O, 0.1 Å for Ba and 1.9 Å for Ti", "note": "The lattice lengths are the unstrained crystal's, and the bare levels the strained film's.", "hse06_gap_eV": 3.28, "r2scan_rvv10_gap_without_spin_orbit_coupling_eV": 2.21, "spin_orbit_coupling_included": true, "bare_ionisation_energy_eV": 4.06, "bare_electron_affinity_eV": 0.77}, "fit": "4 cells of BaTiO₃(100) on 1 of PbZrO₃(001), with [011] along [100], in 69.4 Å² and 220 atoms; the film is strained by +4.8% and +3.1% in the plane and −2.3% along its normal", "values": {"valence_offset_eV": -0.5, "conduction_offset_eV": -0.75, "work_of_separation_J_per_m2": 2.53, "shortest_distance_across_A": 2.11, "interface_dipole_eV": -2.26, "alignment": "staggered (type II), with the lower conduction edge in BaTiO₃ and the higher valence edge in PbZrO₃"}, "standard_errors": {"work_of_separation_J_per_m2": 0.01, "valence_offset_eV": 0.06, "conduction_offset_eV": 0.06, "interface_dipole_eV": 0.07}, "definitions": {"valence_offset_eV": "The film's valence edge less the substrate's.", "conduction_offset_eV": "The film's conduction edge less the substrate's.", "work_of_separation_J_per_m2": "The energy to part the interface into two relaxed slabs, with the film still strained.", "shortest_distance_across_A": "The shortest distance between an atom of the substrate and one of the film.", "interface_dipole_eV": "How far joining raises the film's levels against the substrate's, from where a common vacuum level puts them.", "standard_errors": "Rough allowances for tied endings, a field in a slab, charge in r²SCAN's bands or a semimetal's gap on the k-mesh. They aren't statistical, and leave out the method's own error."}, "search": ["the learned potential PET-MAD, with D3's dispersion, relaxed 48 placings of 6 pairs of endings, and has a work of separation of 2.54 J/m² for this one", "PbZrO₃ ends, before relaxing and in one cell of its face, in O₄, Zr₄O₄ at 0.5 Å, Pb₄O₄ at 2.4 Å", "BaTiO₃ ends, before relaxing and in one cell of its face, in BaO, TiO₂ at 2.0 Å"], "other_endings": ["in the same DFT with PbZrO₃ ending in Zr₄O₄, O₄ at 0.5 Å, Pb₄O₄ at 2.3 Å, which ranks 0.03 J/m² behind: valence offset −0.39 eV, conduction offset −0.64 eV, dipole −2.11 eV and work of separation 2.51 J/m², with a bare ionisation energy of 5.78 eV for PbZrO₃ and O–Zr nearest across (its joined cell's furthest atom, of O, moved 0.20 Å; less sure, for a slab that may have changed form)", "in the same DFT with PbZrO₃ ending in Zr₄O₄, O₄ at 0.5 Å, Pb₄O₄ at 2.3 Å and BaTiO₃ ending in TiO₂, BaO at 2.0 Å, which ranks 0.09 J/m² behind: valence offset −0.69 eV, conduction offset −0.94 eV, dipole +0.85 eV and work of separation 2.43 J/m², with a bare ionisation energy of 5.78 eV for PbZrO₃, a bare ionisation energy of 7.31 eV for BaTiO₃ and Ti–O nearest across (its joined cell's furthest atom, of O, moved 0.73 Å; less sure, for a slab that may have changed form)", "another pair of endings ties with the first, in this ranking or in the potential's alone, so its values could have come first"], "bonding": "shortest distance across 2.11 Å (O–Zr, the film's atom first); contacts within 1.17 times their covalent radii and 0.7 Å of both atoms' shortest: O–Zr 5.8 per nm² at 2.11–2.12 Å, Ba–O 23.0 per nm² at 2.76–3.20 Å", "structure": {"cell_A": [[5.88, 0.0, 0.0], [0.0, 11.804, 0.0], [0.0, 0.0, 56.0]], "symbols": "Pb Pb Pb Pb O O O O O O O O Zr Zr Zr Zr O O O O Pb Pb Pb Pb O O O O O O O O Zr Zr Zr Zr O O O O Pb Pb Pb Pb O O O O O O O O Zr Zr Zr Zr O O O O Pb Pb Pb Pb O O O O O O O O Zr Zr Zr Zr O O O O Pb Pb Pb Pb O O O O O O O O Zr Zr Zr Zr O O O O Pb Pb Pb Pb O O O O O O O O Zr Zr Zr Zr O O O O Ti O O Ba O Ti O O Ba O Ti O O Ba O Ti O O Ba O Ti O O Ba O Ti O O Ba O Ti O O Ba O Ti O O Ba O Ti O O Ba O Ti O O Ba O Ti O O Ba O Ti O O Ba O Ti O O Ba O Ti O O Ba O Ti O O Ba O Ti O O Ba O Ti O O Ba O Ti O O Ba O Ti O O Ba O Ti O O Ba O", "substrate_atoms": 120, "positions_from_the_learned_potential_A": [[0.82, 1.59, 6.8], [4.79, 10.03, 7.14], [3.76, 4.32, 6.8], [1.85, 7.67, 7.15], [1.24, 9.85, 7.11], [4.61, 2.26, 7.27], [4.18, 7.85, 7.11], [1.67, 3.64, 7.27], [0.28, 0.32, 8.7], [3.23, 5.58, 8.7], [0.26, 6.09, 8.94], [3.19, 11.62, 8.94], [4.49, 7.27, 9.07], [1.43, 4.41, 9.21], [4.36, 1.49, 9.21], [1.54, 10.44, 9.07], [5.47, 9.19, 9.21], [0.03, 3.01, 9.71], [2.97, 2.89, 9.71], [2.53, 8.52, 9.21], [1.24, 1.54, 11.19], [4.63, 10.25, 11.21], [4.18, 4.36, 11.19], [1.69, 7.46, 11.21], [1.18, 10.56, 11.14], [4.71, 1.02, 11.22], [4.12, 7.15, 11.14], [1.77, 4.88, 11.22], [0.18, 2.82, 12.98], [5.7, 8.99, 12.98], [2.76, 8.72, 12.98], [3.12, 3.09, 12.98], [1.42, 4.43, 13.24], [4.46, 7.37, 13.24], [1.52, 10.34, 13.24], [4.36, 1.47, 13.24], [0.0, 5.9, 13.42], [2.94, 0.0, 13.42], [0.0, 0.0, 13.63], [2.94, 5.9, 13.63], [1.19, 1.45, 15.29], [4.69, 10.35, 15.29], [4.13, 4.45, 15.29], [1.75, 7.35, 15.29], [1.32, 9.95, 15.29], [4.56, 1.86, 15.29], [4.26, 7.76, 15.29], [1.62, 4.04, 15.29], [0.0, 0.0, 16.95], [2.94, 5.9, 16.95], [0.0, 5.9, 17.15], [2.94, 0.0, 17.15], [4.46, 7.37, 17.33], [1.42, 4.43, 17.33], [4.36, 1.47, 17.33], [1.52, 10.34, 17.33], [5.7, 8.99, 17.6], [0.18, 2.82, 17.6], [3.12, 3.09, 17.6], [2.76, 8.72, 17.6], [1.23, 1.52, 19.39], [4.65, 10.28, 19.39], [4.17, 4.38, 19.39], [1.71, 7.42, 19.39], [1.18, 10.69, 19.39], [4.7, 1.11, 19.39], [4.12, 7.01, 19.39], [1.76, 4.79, 19.39], [0.18, 2.82, 21.17], [5.7, 8.99, 21.17], [2.76, 8.72, 21.17], [3.12, 3.09, 21.17], [1.42, 4.43, 21.44], [4.46, 7.37, 21.44], [1.52, 10.34, 21.44], [4.36, 1.47, 21.44], [0.0, 5.9, 21.62], [2.94, 0.0, 21.62], [0.0, 0.0, 21.82], [2.94, 5.9, 21.82], [1.19, 1.45, 23.48], [4.69, 10.35, 23.48], [4.13, 4.45, 23.48], [1.75, 7.35, 23.48], [1.32, 9.95, 23.48], [4.56, 1.86, 23.48], [4.26, 7.76, 23.48], [1.62, 4.04, 23.48], [0.0, 0.0, 25.14], [2.94, 5.9, 25.14], [5.88, 5.9, 25.37], [2.94, 0.0, 25.37], [4.46, 7.38, 25.52], [1.42, 4.43, 25.52], [4.36, 1.48, 25.52], [1.52, 10.33, 25.52], [5.69, 9.0, 25.79], [0.2, 2.8, 25.79], [3.13, 3.1, 25.79], [2.74, 8.71, 25.79], [1.19, 1.53, 27.62], [4.69, 10.28, 27.62], [4.13, 4.37, 27.62], [1.74, 7.44, 27.61], [1.19, 10.64, 27.57], [4.69, 1.16, 27.57], [4.13, 7.06, 27.58], [1.75, 4.74, 27.57], [0.13, 2.86, 29.5], [5.76, 8.93, 29.49], [2.81, 8.77, 29.51], [3.07, 3.04, 29.49], [1.46, 4.45, 29.64], [4.42, 7.33, 29.65], [1.48, 10.36, 29.64], [4.4, 1.43, 29.65], [5.88, 5.9, 29.77], [2.93, 0.0, 29.77], [5.86, 11.79, 29.88], [2.95, 5.89, 29.88], [1.47, 4.22, 49.09], [2.85, 3.09, 49.2], [0.09, 3.09, 49.19], [4.41, 4.33, 47.36], [1.47, 4.5, 47.25], [1.47, 4.2, 45.3], [2.86, 3.02, 45.31], [0.08, 3.02, 45.31], [4.41, 4.32, 43.38], [1.46, 4.5, 43.38], [1.47, 4.2, 41.44], [2.87, 3.03, 41.44], [0.07, 3.01, 41.44], [4.41, 4.32, 39.5], [1.46, 4.5, 39.5], [1.47, 4.2, 37.55], [2.87, 3.03, 37.55], [0.07, 3.01, 37.55], [4.41, 4.32, 35.62], [1.46, 4.52, 35.63], [1.46, 4.19, 33.69], [2.86, 3.01, 33.71], [0.07, 3.01, 33.71], [4.4, 4.36, 31.73], [1.46, 4.37, 31.75], [1.47, 10.12, 49.09], [2.85, 8.99, 49.2], [0.09, 8.99, 49.19], [4.41, 10.23, 47.36], [1.47, 10.4, 47.25], [1.47, 10.1, 45.3], [2.86, 8.92, 45.31], [0.08, 8.92, 45.31], [4.41, 10.22, 43.38], [1.46, 10.4, 43.38], [1.47, 10.1, 41.44], [2.87, 8.93, 41.44], [0.07, 8.92, 41.44], [4.41, 10.22, 39.5], [1.46, 10.4, 39.5], [1.47, 10.1, 37.55], [2.87, 8.93, 37.55], [0.07, 8.92, 37.55], [4.41, 10.22, 35.62], [1.47, 10.42, 35.63], [1.48, 10.09, 33.69], [2.87, 8.91, 33.71], [0.08, 8.91, 33.71], [4.42, 10.26, 31.73], [1.48, 10.27, 31.75], [4.41, 7.17, 49.09], [5.79, 6.04, 49.2], [3.03, 6.04, 49.19], [1.47, 7.28, 47.36], [4.41, 7.45, 47.25], [4.41, 7.15, 45.3], [5.8, 5.97, 45.31], [3.02, 5.97, 45.31], [1.47, 7.27, 43.38], [4.4, 7.45, 43.38], [4.41, 7.15, 41.44], [5.81, 5.98, 41.44], [3.01, 5.97, 41.44], [1.47, 7.27, 39.5], [4.4, 7.45, 39.5], [4.41, 7.15, 37.55], [5.81, 5.98, 37.55], [3.01, 5.97, 37.55], [1.47, 7.26, 35.62], [4.41, 7.44, 35.62], [4.41, 7.17, 33.68], [5.8, 5.97, 33.65], [3.02, 5.97, 33.64], [1.48, 7.32, 31.73], [4.42, 7.53, 31.75], [4.41, 1.27, 49.09], [5.79, 0.14, 49.2], [3.03, 0.14, 49.19], [1.47, 1.38, 47.36], [4.41, 1.55, 47.25], [4.41, 1.24, 45.3], [5.8, 0.07, 45.31], [3.02, 0.07, 45.31], [1.47, 1.36, 43.38], [4.4, 1.55, 43.38], [4.41, 1.25, 41.44], [5.81, 0.08, 41.44], [3.01, 0.06, 41.44], [1.47, 1.36, 39.5], [4.4, 1.55, 39.5], [4.41, 1.25, 37.55], [5.81, 0.08, 37.55], [3.01, 0.06, 37.55], [1.47, 1.35, 35.62], [4.4, 1.54, 35.62], [4.41, 1.27, 33.68], [5.8, 0.07, 33.64], [3.01, 0.07, 33.65], [1.46, 1.41, 31.73], [4.4, 1.63, 31.75]], "relaxed_positions_A": [[0.82, 1.59, 6.8], [4.79, 10.03, 7.14], [3.76, 4.32, 6.8], [1.85, 7.67, 7.15], [1.24, 9.85, 7.11], [4.61, 2.26, 7.27], [4.18, 7.85, 7.11], [1.67, 3.64, 7.27], [0.28, 0.32, 8.7], [3.23, 5.58, 8.7], [0.26, 6.09, 8.94], [3.19, 11.62, 8.94], [4.49, 7.27, 9.07], [1.43, 4.41, 9.21], [4.36, 1.49, 9.21], [1.54, 10.44, 9.07], [5.47, 9.19, 9.21], [0.03, 3.01, 9.71], [2.97, 2.89, 9.71], [2.53, 8.52, 9.21], [1.24, 1.54, 11.19], [4.63, 10.25, 11.21], [4.18, 4.36, 11.19], [1.69, 7.46, 11.21], [1.18, 10.56, 11.14], [4.71, 1.02, 11.22], [4.12, 7.15, 11.14], [1.77, 4.88, 11.22], [0.18, 2.82, 12.98], [5.7, 8.99, 12.98], [2.76, 8.72, 12.98], [3.12, 3.09, 12.98], [1.42, 4.43, 13.24], [4.46, 7.37, 13.24], [1.52, 10.34, 13.24], [4.36, 1.47, 13.24], [0.0, 5.9, 13.42], [2.94, 0.0, 13.42], [0.0, 0.0, 13.63], [2.94, 5.9, 13.63], [1.19, 1.45, 15.29], [4.69, 10.35, 15.29], [4.13, 4.45, 15.29], [1.75, 7.35, 15.29], [1.32, 9.95, 15.29], [4.56, 1.86, 15.29], [4.26, 7.76, 15.29], [1.62, 4.04, 15.29], [0.0, 0.0, 16.95], [2.94, 5.9, 16.95], [0.0, 5.9, 17.15], [2.94, 0.0, 17.15], [4.46, 7.37, 17.33], [1.42, 4.43, 17.33], [4.36, 1.47, 17.33], [1.52, 10.34, 17.33], [5.7, 8.99, 17.6], [0.18, 2.82, 17.6], [3.12, 3.09, 17.6], [2.76, 8.72, 17.6], [1.23, 1.52, 19.39], [4.65, 10.28, 19.39], [4.17, 4.38, 19.39], [1.71, 7.42, 19.39], [1.18, 10.69, 19.39], [4.7, 1.11, 19.39], [4.12, 7.01, 19.39], [1.76, 4.79, 19.39], [0.18, 2.82, 21.17], [5.7, 8.99, 21.17], [2.76, 8.72, 21.17], [3.12, 3.09, 21.17], [1.42, 4.43, 21.44], [4.46, 7.37, 21.44], [1.52, 10.34, 21.44], [4.36, 1.47, 21.44], [0.0, 5.9, 21.62], [2.94, 0.0, 21.62], [0.0, 0.0, 21.82], [2.94, 5.9, 21.82], [1.19, 1.45, 23.48], [4.69, 10.35, 23.48], [4.13, 4.45, 23.48], [1.75, 7.35, 23.48], [1.32, 9.95, 23.48], [4.56, 1.86, 23.48], [4.26, 7.76, 23.48], [1.62, 4.04, 23.48], [0.0, 0.0, 25.14], [2.94, 5.9, 25.14], [5.88, 5.9, 25.37], [2.94, 0.0, 25.37], [4.46, 7.38, 25.52], [1.42, 4.43, 25.52], [4.36, 1.48, 25.52], [1.52, 10.33, 25.52], [5.69, 9.0, 25.79], [0.2, 2.8, 25.79], [3.13, 3.1, 25.79], [2.74, 8.71, 25.79], [1.19, 1.53, 27.62], [4.69, 10.28, 27.62], [4.13, 4.37, 27.62], [1.74, 7.44, 27.61], [1.19, 10.64, 27.57], [4.69, 1.16, 27.57], [4.13, 7.06, 27.58], [1.75, 4.74, 27.57], [0.13, 2.86, 29.5], [5.76, 8.93, 29.49], [2.81, 8.77, 29.51], [3.07, 3.04, 29.49], [1.46, 4.45, 29.64], [4.42, 7.33, 29.65], [1.48, 10.36, 29.64], [4.4, 1.43, 29.65], [5.88, 5.9, 29.77], [2.93, 0.0, 29.77], [5.86, 11.79, 29.88], [2.95, 5.89, 29.88], [1.47, 4.22, 49.09], [2.85, 3.09, 49.2], [0.09, 3.09, 49.19], [4.41, 4.33, 47.36], [1.47, 4.5, 47.25], [1.47, 4.2, 45.3], [2.86, 3.02, 45.31], [0.08, 3.02, 45.31], [4.41, 4.32, 43.38], [1.46, 4.5, 43.38], [1.47, 4.2, 41.44], [2.87, 3.03, 41.44], [0.07, 3.01, 41.44], [4.41, 4.32, 39.5], [1.46, 4.5, 39.5], [1.47, 4.2, 37.55], [2.87, 3.03, 37.55], [0.07, 3.01, 37.55], [4.41, 4.32, 35.62], [1.46, 4.52, 35.63], [1.46, 4.19, 33.69], [2.86, 3.01, 33.71], [0.07, 3.01, 33.71], [4.4, 4.36, 31.73], [1.46, 4.37, 31.75], [1.47, 10.12, 49.09], [2.85, 8.99, 49.2], [0.09, 8.99, 49.19], [4.41, 10.23, 47.36], [1.47, 10.4, 47.25], [1.47, 10.1, 45.3], [2.86, 8.92, 45.31], [0.08, 8.92, 45.31], [4.41, 10.22, 43.38], [1.46, 10.4, 43.38], [1.47, 10.1, 41.44], [2.87, 8.93, 41.44], [0.07, 8.92, 41.44], [4.41, 10.22, 39.5], [1.46, 10.4, 39.5], [1.47, 10.1, 37.55], [2.87, 8.93, 37.55], [0.07, 8.92, 37.55], [4.41, 10.22, 35.62], [1.47, 10.42, 35.63], [1.48, 10.09, 33.69], [2.87, 8.91, 33.71], [0.08, 8.91, 33.71], [4.42, 10.26, 31.73], [1.48, 10.27, 31.75], [4.41, 7.17, 49.09], [5.79, 6.04, 49.2], [3.03, 6.04, 49.19], [1.47, 7.28, 47.36], [4.41, 7.45, 47.25], [4.41, 7.15, 45.3], [5.8, 5.97, 45.31], [3.02, 5.97, 45.31], [1.47, 7.27, 43.38], [4.4, 7.45, 43.38], [4.41, 7.15, 41.44], [5.81, 5.98, 41.44], [3.01, 5.97, 41.44], [1.47, 7.27, 39.5], [4.4, 7.45, 39.5], [4.41, 7.15, 37.55], [5.81, 5.98, 37.55], [3.01, 5.97, 37.55], [1.47, 7.26, 35.62], [4.41, 7.44, 35.62], [4.41, 7.17, 33.68], [5.8, 5.97, 33.65], [3.02, 5.97, 33.64], [1.48, 7.32, 31.73], [4.42, 7.53, 31.75], [4.41, 1.27, 49.09], [5.79, 0.14, 49.2], [3.03, 0.14, 49.19], [1.47, 1.38, 47.36], [4.41, 1.55, 47.25], [4.41, 1.24, 45.3], [5.8, 0.07, 45.31], [3.02, 0.07, 45.31], [1.47, 1.36, 43.38], [4.4, 1.55, 43.38], [4.41, 1.25, 41.44], [5.81, 0.08, 41.44], [3.01, 0.06, 41.44], [1.47, 1.36, 39.5], [4.4, 1.55, 39.5], [4.41, 1.25, 37.55], [5.81, 0.08, 37.55], [3.01, 0.06, 37.55], [1.47, 1.35, 35.62], [4.4, 1.54, 35.62], [4.41, 1.27, 33.68], [5.8, 0.07, 33.64], [3.01, 0.07, 33.65], [1.46, 1.41, 31.73], [4.4, 1.63, 31.75]], "largest_force_eV_per_A": 0.077}, "notes_on_the_results": {"warnings": ["In the slab of BaTiO₃, the elements' potentials have shifted from the bulk's by amounts that differ by 0.75 eV, and their mean places its edges.", "In the joined cell, through much of the slab of BaTiO₃, some distances between neighbours have changed by about 0.3 Å beyond any strain, so it may no longer have the structure that is named."]}, "run_times": ["structure search with the learned potential PET-MAD and D3 (220 atoms): 637 s on 16 vCPUs (AMD EPYC).", "r²SCAN+rVV10 potentials and edges of a bulk crystal in our DFT code, 2 runs (5 to 40 atoms): 7 to 16 s each on 16 vCPUs (Intel Xeon).", "HSE06 band edges of a bulk crystal in our DFT code (40 atoms): 50 s on 60 vCPUs (AMD EPYC).", "HSE06 band edges of a bulk crystal in our DFT code (5 atoms): 14 s on 16 vCPUs (Intel Xeon).", "r²SCAN+rVV10 relaxation of a slab in our DFT code, 7 runs (100 to 220 atoms): 102 to 872 s each on 16 vCPUs (AMD EPYC, Intel Xeon).", "r²SCAN+rVV10 single point of a slab in our DFT code, 7 runs (100 to 220 atoms): 51 to 686 s each on 16 vCPUs (AMD EPYC, Intel Xeon)."]}